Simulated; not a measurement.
{"formula": "LaNi2GaSi", "space_group": "P4/nmm", "property": "plasma frequency and Fermi velocity", "method": {"name": "r²SCAN", "program": "The DFT code and BoltzTraP2 26.3.1", "known_error": "In our tests on 28 metals, its plasma frequencies missed the measured ones by 13% in the median and were mostly too high, most of all in the magnets Fe and FeSn, at 1.7 and 2.6 times the measured."}, "notes": ["BoltzTraP2 interpolated the bands from 312 irreducible k-points. The sums over the Fermi surface are at 300 K, without spin–orbit coupling. The plasma frequency is Drude's, unscreened. All electrons are taken to have one mean free path λ, which isn't calculated. Correlations that make electrons heavier are left out."], "values": {"plasma_frequency_eV": 4.42, "rms_fermi_velocity_1e5_m_per_s": 4.01, "resistivity_times_mean_free_path_1e-16_ohm_m2": 10.7, "lowest_plasma_frequency_eV": 3.22, "highest_plasma_frequency_eV": 4.91, "resistivity_times_mean_free_path_along_best_axis_1e-16_ohm_m2": 8.59, "resistivity_times_mean_free_path_along_worst_axis_1e-16_ohm_m2": 20.6}, "structure": {"origin_choice": 2, "cell": {"a": 4.135, "c": 9.748}, "sites": [["La", "2c", 0.25, 0.25, 0.2452], ["Ni", "2a", 0.75, 0.25, 0], ["Ni", "2c", 0.25, 0.25, 0.6414], ["Ga", "2b", 0.75, 0.25, 0.5], ["Si", "2c", 0.25, 0.25, 0.8828]], "relaxed_in": "r²SCAN", "starting_structure": "a guess, made by putting other elements into a known structure and scaling its cell"}, "ground_state": {"method": "r²SCAN", "program": "dft", "energy_above_hull_meV_per_atom": 13, "magnetic_order": "none"}, "notes_on_the_results": {"notes": ["The plasma frequency is 4.91 eV in the ab plane and 3.22 along c, with a root mean square of 4.42. On their own k-mesh, these sums have 0.77 states per eV and atom at the Fermi level.", "The resistivity times λ is 8.59 × 10⁻¹⁶ Ω m² in the ab plane and 20.6 along c, with a harmonic mean of 10.7."]}, "run_times": {"this_property": ["r²SCAN single point with band energies (10 atoms, 256 k-points, bands at 56 k-points): 17 s on 4 vCPUs (AMD EPYC).", "r²SCAN single point with band energies, 4 runs (10 atoms, 256 k-points): from 9 s (bands at 126 k-points) to 18 s (bands at 320 k-points) on 16 vCPUs (AMD EPYC), summing to 56 s.", "BoltzTraP2, band interpolation and Boltzmann transport, 3 runs (10 atoms, 8 bands): from 3 s (56 irreducible k-points) to 5 s (312 irreducible k-points) on 4 vCPUs (AMD EPYC), summing to 13 s.", "Together these used 17 vCPU-minutes."]}}